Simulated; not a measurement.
{"film": "amorphous In–Mg oxide (In:Mg = 5:1)", "defect": "an oxygen vacancy", "series": "Oxygen vacancies in amorphous In–Mg oxide (In:Mg = 5:1), from site to site", "method": "Plane-wave PAW DFT in our DFT code, at the one k-point (¼, ¼, ¼) and at the film's own fixed lattice. r²SCAN found the structures, with the middle of a smooth cutoff at 330 eV in the searches and then at 540 eV. HSE06, DD-PBE0 and HISS are single points at those structures, at 510 eV. DD-PBE0 has 1/ε∞ = 0.254 of exact exchange, by the film's calculated ε∞, and HISS is a double range-separated hybrid. An even number of electrons was relaxed without spin, and then tested for a lower magnetic state in r²SCAN, but in the hybrids only at saddles with a narrow gap. \"HSE06, relaxed\" is no single point, but has each structure converged again in HSE06. At each charge DFT relaxed starting structures about the site, and for a full shell that stayed there a learned potential proposed more. The lowest form at the site was taken, which needn't be the lowest in the cell. Where hops were searched, it then settled, step by step, into any lower minimum that it reaches with its electrons kept, either over less than 0.2 eV or, if that minimum is no hop away, by a way no higher than its lowest hop. Values are for the settled form unless they say otherwise. A vacancy lies at that O site of the perfect film which is left over when all O are matched to those by the least movement, so it can move while trapped electrons stay on some of the same metals. An ionised one often settles at another site, and its main level then includes that move. Annealing, which wasn't done, would let an ionised one find lower sites and the glass close up further about it, and so raise its levels. Where no other start held two electrons, some moved metals or an O by 1 to 3 Å to make room for them, and how fast such a form arises is unknown. A hop moves an O or H by over 1.5 Å to another site, or changes what an H is bonded to. It keeps any trapped electrons at every minimum and saddle on its way, and in r²SCAN has a barrier back of at least 0.15 eV. Its barrier is r²SCAN's highest saddle over the start, with no zero-point energy or correction for images. Where it has several, those within 0.1 eV of that one were tested too, and some lower ones, as where its prefactor is large. Its rate adds the waiting time over any of them that lengthens the wait by a quarter or more in some method. An untested one may still be the slowest. A rate is along that one way, and counts no time in any minimum but the start. A hop's end may fall further. A single hop may be undone, so these aren't the activation energies of diffusion. Climbing-image nudged elastic bands (NEBs) ran towards the likeliest neighbouring minima. A saddle was sought at each hump, and any that converged was relaxed down both sides, until saddles, or NEBs with no hump, joined the two ends, or a few rounds had run. The lowest hops found are given, with each sort of end in turn. Rates are from harmonic transition-state theory with quantum modes and no thermal expansion, times Skodje and Truhlar's tunnelling factor for a parabolic barrier. A prefactor is one saddle's rate divided by exp(−barrier/kT), so it includes the zero-point energy, which the barrier leaves out. Every method's rate has r²SCAN's prefactor, in which any other mode within 15 cm⁻¹ of zero counts as 15. The modes are the whole cell's, at the lower cutoff. Structures and charges are r²SCAN's. A metal counts as bonded to O and to H within 2.65 and 2.45 Å for In and 2.65 and 2.45 Å for Mg. A bond to O is broken or made if it passes that by 0.15 Å on both sides. Coordinates are in Å from the O, the vacant site, the H or the middle of two H.", "film's_making": "The film is modelled by 6 cubic and periodic cells of 145 atoms, with no surface and no hydrogen of their own. They're fully oxidised (In at +3, Mg at +2), so no cation dopes them, and they have no carriers. A learned potential cooled each from a melt, at 30 K/ps from 1,900 to 700 K, at no pressure. Its cations began mixed at random, and cells so small can't show whether they would separate. 2 more of this film's cells were dropped for beginning to crystallise. r²SCAN relaxed the cells to zero pressure, though a cube keeps a shear stress, mostly of 1 to 2 GPa, and aged them: it put a vacancy (neutral, and +2) or a proton at each O, or a hydride beside each metal atom, relaxed, undid that and relaxed again, and kept forms that were over 0.04 eV lower with no O–O or metal–metal bond. A wider search can still find lower ones. A sputtered or ALD film isn't made so, and its structure may differ.", "known_errors": "A random sample of defects was repeated, across some tens of amorphous oxides of In or Sn with various other cations. At the same structures, 55 r²SCAN barriers differed in VASP by 0.04 eV (root mean square; 5% of their mean). Against the RPA at the same structures, 227 barriers differed by 14% of their mean in r²SCAN, 8% in HSE06, 7% in DD-PBE0 and 18% in HISS (root mean squares). On average r²SCAN's were 7% lower, and HISS's 7% higher. The following tests are of the same methods in amorphous In–Ga–Zn oxides, and not in this film. At 34 sites r²SCAN's search was repeated with twice the effort and another seed. Of their 50 lowest barriers, 37 stayed within 0.05 eV. The rest moved by a median of 24%, and three several-fold, mostly as the defect began in another form. At the full cutoff and with opposite finite differences, 12 hops' r²SCAN prefactors moved by 0.08 of a decade (root mean square; 20%), but the harmonic approximation itself wasn't tested. Converged again in cells eight times as large, in r²SCAN at the lower cutoff, 61 barriers moved by 0.10 eV (root mean square; 12% of their mean), and most where the defect rearranges the film widely. Nine more had saddles whose filled level lay over r²SCAN's conduction edge or within 0.3 eV of it, and at least four of those ionised. Even with their electrons kept at the defect, the nine fell by 25% on average (17% in HSE06 at those structures), and two by over 75%. ", "lab_check": "Nothing that this method gives for defects in this film has been checked against measurements. Against six measured amorphous oxides with Sn or Mg, HSE06's gaps were on average 31% too narrow, and HISS's and DD-PBE0's 12 and 15% off (root mean squares). What follows is of the same method in oxides of In, Ga and Zn alone. We found no measured barrier or rate that is known to be this defect's, so these values are unchecked. Models of films' anneals and transistors' drift that were built on like calculations have missed their tests against measurements.", "cell": {"atoms": "In50 Mg10 O85", "side_Å": 12.34, "film's_density_g/cm³": 6.47}, "site": "cell 4, site 64 (In4), an O that was chosen at random, apart from its cell's others", "charges": [{"charge": "+2", "start": {"vacant_O_site_in_the_perfect_film": {"its_metals_(and_how_many_O_each_has)": "In at 2.18 Å (6 O), In at 2.23 Å (5 O), In at 2.26 Å (6 O), In at 2.28 Å (5 O)", "Bader_charge_e": -1.29, "electron's_potential_energy_over_the_mean_at_O_eV": -0.13}}, "search": "11 relaxations at neighbouring places, 22 NEBs and 15 saddles", "hops": [{"hop": "the vacancy moves", "saddles_on_the_way": 1, "at_the_highest": "a rearrangement on the way", "film's_change": {"furthest_move": "O by 2.55 Å", "move_over_0.5_Å": "13 O and 7 In", "bonds_broken": "9 In–O", "bonds_made": "11 In–O and 2 Mg–O"}, "saddle": {"its_unstable_mode_moves_most": "O", "moving_O's_metals": "In at 2.14 Å (5 O), In at 2.22 Å (5 O), In at 2.48 Å (6 O)", "atoms_within_3.5_Å_of_the_moving_O_xyz": "O 0.00 0.00 0.00; In -0.92 0.99 1.66; In -0.98 -1.62 -1.16; In 1.02 1.80 -1.37; O 1.22 1.61 1.99; O -1.61 -2.23 0.76; In 0.25 -2.32 1.73; O 1.03 0.20 -2.73; In 2.59 0.07 1.42; O 2.85 0.82 -0.60; In 2.34 -1.02 -1.64; O 0.79 -2.40 -2.04; O -2.10 -0.47 -2.44; O -0.75 2.74 -1.72", "imaginary_wavenumber_cm⁻¹": 71}, "end": {"metals_about_the_emptied_site": "In4"}, "end_over_the_start_eV": {"r²SCAN": 0.61, "HSE06": 0.75, "DD-PBE0": 0.74, "HISS": 0.85}, "barrier_eV": {"r²SCAN": 0.89, "HSE06": 1.0, "DD-PBE0": 1.0, "HISS": 1.12, "HSE06, relaxed": 0.98}, "barrier's_range_across_methods": {"eV": 0.24, "percent_of_their_mean": 24}, "zero-point_change_eV": -0.06, "rates": {"100 °C": {"prefactor_THz": 250.0, "log10_of_the_rate_per_second": {"r²SCAN": 2.4, "HSE06": 0.9, "DD-PBE0": 0.9, "HISS": -0.8, "HSE06, relaxed": 1.1}, "range_in_decades": 3.2}, "250 °C": {"prefactor_THz": 190.0, "log10_of_the_rate_per_second": {"r²SCAN": 5.8, "HSE06": 4.7, "DD-PBE0": 4.7, "HISS": 3.5, "HSE06, relaxed": 4.8}, "range_in_decades": 2.3}, "400 °C": {"prefactor_THz": 170.0, "log10_of_the_rate_per_second": {"r²SCAN": 7.6, "HSE06": 6.8, "DD-PBE0": 6.8, "HISS": 5.8, "HSE06, relaxed": 6.9}, "range_in_decades": 1.8}}, "notes": ["At the end, relaxing in HSE06 led to another structure, with a move of 0.6 Å, so that has no value."]}, {"hop": "the vacancy moves", "saddles_on_the_way": 2, "film's_change": {"furthest_move": "O by 1.97 Å", "move_over_0.5_Å": "6 O and 3 In", "bonds_broken": "7 In–O and 1 Mg–O", "bonds_made": "7 In–O"}, "saddle": {"its_unstable_mode_moves_most": "O", "moving_O's_metals": "In at 2.04 Å (5 O), In at 2.15 Å (5 O)", "atoms_within_3.5_Å_of_the_moving_O_xyz": "O 0.00 0.00 0.00; In -1.75 -0.28 -1.02; In 1.22 1.77 0.04; In -0.45 0.71 2.63; O 1.46 1.19 2.07; In 2.46 -1.54 0.16; O 2.82 -0.16 -1.30; O -1.69 1.92 -1.83; O -1.95 -2.50 0.10; O 1.42 2.00 -2.04; O 1.67 -1.99 1.93; O -0.20 3.27 0.64; In 1.59 -0.06 -2.98; O -2.26 -0.32 2.53", "imaginary_wavenumber_cm⁻¹": 117}, "end": {"metals_about_the_emptied_site": "In3Mg"}, "end_over_the_start_eV": {"r²SCAN": 0.58, "HSE06": 0.74, "DD-PBE0": 0.74, "HISS": 0.86, "HSE06, relaxed": 0.75}, "barrier_eV": {"r²SCAN": 1.1, "HSE06": 1.26, "DD-PBE0": 1.26, "HISS": 1.42, "HSE06, relaxed": 1.27}, "barrier's_range_across_methods": {"eV": 0.32, "percent_of_their_mean": 26}, "zero-point_change_eV": -0.07, "rates": {"100 °C": {"prefactor_THz": 390.0, "log10_of_the_rate_per_second": {"r²SCAN": -0.2, "HSE06": -2.4, "DD-PBE0": -2.5, "HISS": -4.6, "HSE06, relaxed": -2.5}, "range_in_decades": 4.4}, "250 °C": {"prefactor_THz": 310.0, "log10_of_the_rate_per_second": {"r²SCAN": 3.9, "HSE06": 2.3, "DD-PBE0": 2.3, "HISS": 0.8, "HSE06, relaxed": 2.3}, "range_in_decades": 3.1}, "400 °C": {"prefactor_THz": 280.0, "log10_of_the_rate_per_second": {"r²SCAN": 6.2, "HSE06": 5.0, "DD-PBE0": 5.0, "HISS": 3.8, "HSE06, relaxed": 5.0}, "range_in_decades": 2.4}}}, {"hop": "the vacancy moves", "saddles_on_the_way": 2, "film's_change": {"furthest_move": "O by 2.60 Å", "move_over_0.5_Å": "4 O and 2 In", "bonds_broken": "5 In–O and 1 Mg–O", "bonds_made": "7 In–O"}, "saddle": {"its_unstable_mode_moves_most": "O", "moving_O's_metals": "In at 2.07 Å (5 O), In at 2.12 Å (5 O)", "atoms_within_3.5_Å_of_the_moving_O_xyz": "O 0.00 0.00 0.00; In 0.60 1.88 0.62; In 1.62 -1.30 0.43; In -1.13 -1.92 -1.52; O -0.02 -2.77 0.08; O 2.62 0.79 0.49; In -2.54 1.13 -0.44; O -2.61 -0.99 -0.35; O -1.56 2.35 0.89; In -2.04 -1.50 1.62; O -0.05 -0.91 -3.03; In 0.48 1.17 -2.93; O -1.25 2.11 -2.06; O 2.67 -1.50 -1.28; O -1.85 0.20 2.80", "imaginary_wavenumber_cm⁻¹": 102}, "end": {"metals_about_the_emptied_site": "In3Mg"}, "end_over_the_start_eV": {"r²SCAN": -0.13, "HSE06": 0.1, "DD-PBE0": 0.1, "HISS": 0.29, "HSE06, relaxed": 0.11}, "barrier_eV": {"r²SCAN": 1.34, "HSE06": 1.52, "DD-PBE0": 1.53, "HISS": 1.72, "HSE06, relaxed": 1.5}, "barrier's_range_across_methods": {"eV": 0.38, "percent_of_their_mean": 25}, "zero-point_change_eV": -0.06, "rates": {"100 °C": {"prefactor_THz": 67.0, "log10_of_the_rate_per_second": {"r²SCAN": -4.3, "HSE06": -6.8, "DD-PBE0": -6.8, "HISS": -9.5, "HSE06, relaxed": -6.4}, "range_in_decades": 5.2}, "250 °C": {"prefactor_THz": 53.0, "log10_of_the_rate_per_second": {"r²SCAN": 0.8, "HSE06": -1.0, "DD-PBE0": -1.0, "HISS": -2.9, "HSE06, relaxed": -0.7}, "range_in_decades": 3.7}, "400 °C": {"prefactor_THz": 48.0, "log10_of_the_rate_per_second": {"r²SCAN": 3.6, "HSE06": 2.3, "DD-PBE0": 2.2, "HISS": 0.8, "HSE06, relaxed": 2.5}, "range_in_decades": 2.9}}}]}, {"charge": "0", "start": {"vacant_O_site_in_the_perfect_film": {"its_metals_(and_how_many_O_each_has)": "In at 2.18 Å (6 O), In at 2.23 Å (5 O), In at 2.26 Å (6 O), In at 2.28 Å (5 O)", "Bader_charge_e": -1.29, "electron's_potential_energy_over_the_mean_at_O_eV": -0.13}, "trapped_electrons": {"of_the_highest_filled_level": "In with 4 O has 18% (and gains 0.55 e), In with 4 O has 17% (and gains 0.52 e)", "closest_of_those_metals": "In–In at 2.96 Å, against 3.59 in the perfect film"}}, "search": "12 relaxations at neighbouring places, 10 NEBs and 12 saddles", "ionising": "It can give electrons to the conduction band. In r²SCAN the lowest such way found has its top 0.36 eV over the start. That is only an upper bound, and has no rate, since the band lies well over its true edge at this k-point.", "hops": "None with a converged saddle and its electrons trapped all the way was found within about 3.5 eV, which doesn't show that there is none.", "notes": ["The search went on past any minimum in which its electrons stayed on the same two metals, or in the same lone pair of a Sn, Sb or Ge, and counted that as its own site."]}], "note_on_the_runs": "A run of rough relaxations has up to four, with the time of all and the steps of the longest.", "run_times": ["rough r²SCAN relaxations of a search, in our DFT code, 6 runs (144 atoms): 266 to 678 s each on 4 vCPUs (AMD EPYC, Intel Xeon).", "rough r²SCAN bands, with their saddles and descents, in our DFT code, 32 runs (144 atoms): 117 to 5,122 s each on 4 vCPUs (AMD EPYC, Intel Xeon).", "r²SCAN saddle search and single point, in our DFT code, 4 runs (144 atoms): 211 to 598 s each on 8 vCPUs (AMD EPYC, Intel Xeon).", "single points in HSE06, DD-PBE0, HISS, with the search for lower states, in our DFT code, 6 runs (144 atoms): 34 to 53 s each on one H100.", "HSE06 saddle search and single point, in our DFT code, 3 runs (144 atoms): 27 to 53 s each on one H100.", "r²SCAN relaxation and single point, in our DFT code, 3 runs (144 atoms): 116 to 297 s each on 8 vCPUs (AMD EPYC, Intel Xeon).", "HSE06 relaxation and single point, in our DFT code, 3 runs (144 atoms): 22 to 30 s each on one H100.", "the whole cell's rough r²SCAN force constants, by finite differences, in our DFT code, 4 runs (144 atoms): 126 to 165 s each on one H100."]}